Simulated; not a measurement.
{"series": "Clusters of 4 atoms on Mo(110)", "what_changes": "the metal", "about": "These values are gathered from the members' own records, and the series may have further members that aren't given here. A pair of members is compared in the methods that have both. The methods disagree on it if two put it in opposite orders, each by more than any stated margin, and it's otherwise too close to tell if one is within that margin. Signs are counted likewise. A percentage is null where the mean size is within the margin. Agreement between methods doesn't show that they're right.", "quantities": [{"quantity": "heaped less flat, for the whole cluster (positive if flat is lower), in eV", "methods_and_checks": ["Slab DFT in our DFT code, on the lowest flat and heaped clusters that a search with learned potentials and DFT found. Each semilocal method relaxed those, and any hybrid's or VASP's values are single points. A positive binding is a gain. One that breaks or much stretches a bond of the slab counts as reacted, and is used only where no other was found, or where most clusters react. A cluster is heaped if an atom sits on top of others, or stands over 1.2 Å above one and clearly further from the slab, so an upright one counts. Any other is called flat, and can be tilted, puckered or even three-dimensional. Either may be a saddle. This method missed our own marks against measurements. In r²SCAN+rVV10, dimers' binding on metals had a median error of 47% (0.09 eV; always guessing the measured median gives 34%), too strong in 6 of 14, with the right sign in 10 of 11 changes over 0.1 eV. Lone atoms' binding, nearly all on metals, had a median error of 26% (0.53 eV; always guessing the measured median gives 15%), too strong in 21 of 26, with the right sign in 48 of 62 changes over 0.1 eV. Whether the flat cluster of six is the lower gave the observed wetting in 50 of 59 pairs, and wrongly said 'wets' in 9 and 'does not wet' in 0, while guessing that metals alone are wetted gets 50. No nitride, silica or passivated face was among these. The search can miss a form's lowest cluster, and the slab, its mesh or a sheet's cell can be too small. A search of twice the effort from another seed, on 25 random pairs whose surface mostly stays intact, ended over 0.1 eV lower for 8 of 129 structures and as much higher for 1 (by at most 1.2 eV, or 11% of that one's binding against free atoms). It found 6 forms that the first hadn't, and missed 3. With a denser mesh (and a metal one layer thicker) or a wider sheet, the binding per atom of 12 clusters of four against free atoms moved by at most 0.09 eV (2%). Heaped less flat moved by at most 0.11 eV (10% of its mean size), but for one case whose new search missed the lowest heap, by 2.0 eV."], "members": [{"member": "Ag", "r²SCAN+rVV10": 1.07, "RPBE": 0.79, "PBEsol": 1.05}, {"member": "Au", "note": "Its own record lists doubts.", "r²SCAN+rVV10": 0.95, "RPBE": 0.73, "PBEsol": 0.96}, {"member": "Cu", "r²SCAN+rVV10": 1.32, "RPBE": 1.03, "PBEsol": 1.3}, {"member": "In", "note": "Its own record lists doubts.", "r²SCAN+rVV10": 1.21, "RPBE": 0.85, "PBEsol": 1.16}, {"member": "Ir", "r²SCAN+rVV10": 2.55, "RPBE": 2.3, "PBEsol": 2.46}, {"member": "Mg", "note": "Its own record lists doubts.", "r²SCAN+rVV10": 1.61, "RPBE": 1.24, "PBEsol": 1.53}, {"member": "Mo", "r²SCAN+rVV10": 2.34, "RPBE": 1.99, "PBEsol": 2.23}, {"member": "Nb", "note": "Its own record lists doubts.", "r²SCAN+rVV10": 2.78, "RPBE": 2.49, "PBEsol": 2.72}, {"member": "Pd", "note": "Its own record lists doubts.", "r²SCAN+rVV10": 2.04, "RPBE": 1.81, "PBEsol": 1.99}, {"member": "Pt", "note": "Its own record lists doubts.", "r²SCAN+rVV10": 2.24, "RPBE": 1.95, "PBEsol": 2.19}, {"member": "Re", "r²SCAN+rVV10": 2.25, "RPBE": 1.84, "PBEsol": 2.21}, {"member": "Rh", "r²SCAN+rVV10": 2.94, "RPBE": 2.68, "PBEsol": 2.82}, {"member": "Ru", "r²SCAN+rVV10": 2.68, "RPBE": 2.58, "PBEsol": 2.62}, {"member": "Sn", "note": "Its own record lists doubts.", "r²SCAN+rVV10": 1.51, "RPBE": 1.25, "PBEsol": 1.41}, {"member": "Ta", "r²SCAN+rVV10": 3.01, "RPBE": 2.69, "PBEsol": 2.98}, {"member": "Ti", "r²SCAN+rVV10": 2.89, "RPBE": 2.7, "PBEsol": 3.18}, {"member": "W", "r²SCAN+rVV10": 2.45, "RPBE": 2.02, "PBEsol": 2.3}, {"member": "Zn", "r²SCAN+rVV10": 1.18, "RPBE": 0.83, "PBEsol": 1.1}], "agreement": {"margin": 0.05, "all methods": {"on_each_member's_sign": {"agree": 18, "disagree": 0}, "on_each_pair's_order": {"agree": 141, "disagree": 2, "too_close_to_tell": 10}}, "RPBE against r²SCAN+rVV10": {"on_each_member's_sign": {"agree": 18, "disagree": 0}, "on_each_pair's_order": {"agree": 142, "disagree": 1, "too_close_to_tell": 10}, "mean_difference": -0.292, "mean_absolute_difference_as_percent_of_the_mean_size": 14.2, "mean_absolute_difference_in_changes_between_members_as_percent_of_their_mean_size": 11.1}, "PBEsol against r²SCAN+rVV10": {"on_each_member's_sign": {"agree": 18, "disagree": 0}, "on_each_pair's_order": {"agree": 146, "disagree": 1, "too_close_to_tell": 6}, "mean_difference": -0.045, "mean_absolute_difference_as_percent_of_the_mean_size": 3.8, "mean_absolute_difference_in_changes_between_members_as_percent_of_their_mean_size": 9.8}}}, {"quantity": "binding per atom, against lone adatoms, in eV", "methods_and_checks": ["Slab DFT in our DFT code, on the lowest flat and heaped clusters that a search with learned potentials and DFT found. Each semilocal method relaxed those, and any hybrid's or VASP's values are single points. A positive binding is a gain. One that breaks or much stretches a bond of the slab counts as reacted, and is used only where no other was found, or where most clusters react. A cluster is heaped if an atom sits on top of others, or stands over 1.2 Å above one and clearly further from the slab, so an upright one counts. Any other is called flat, and can be tilted, puckered or even three-dimensional. Either may be a saddle. This method missed our own marks against measurements. In r²SCAN+rVV10, dimers' binding on metals had a median error of 47% (0.09 eV; always guessing the measured median gives 34%), too strong in 6 of 14, with the right sign in 10 of 11 changes over 0.1 eV. Lone atoms' binding, nearly all on metals, had a median error of 26% (0.53 eV; always guessing the measured median gives 15%), too strong in 21 of 26, with the right sign in 48 of 62 changes over 0.1 eV. Whether the flat cluster of six is the lower gave the observed wetting in 50 of 59 pairs, and wrongly said 'wets' in 9 and 'does not wet' in 0, while guessing that metals alone are wetted gets 50. No nitride, silica or passivated face was among these. The search can miss a form's lowest cluster, and the slab, its mesh or a sheet's cell can be too small. A search of twice the effort from another seed, on 25 random pairs whose surface mostly stays intact, ended over 0.1 eV lower for 8 of 129 structures and as much higher for 1 (by at most 1.2 eV, or 11% of that one's binding against free atoms). It found 6 forms that the first hadn't, and missed 3. With a denser mesh (and a metal one layer thicker) or a wider sheet, the binding per atom of 12 clusters of four against free atoms moved by at most 0.09 eV (2%). Heaped less flat moved by at most 0.11 eV (10% of its mean size), but for one case whose new search missed the lowest heap, by 2.0 eV."], "members": [{"member": "Ag", "r²SCAN+rVV10": 0.15, "RPBE": 0.04, "PBEsol": 0.16}, {"member": "Al", "r²SCAN+rVV10": 0.32, "RPBE": 0.28, "PBEsol": 0.31}, {"member": "Au", "note": "Its own record lists doubts.", "r²SCAN+rVV10": 0.08, "RPBE": -0.03, "PBEsol": 0.1}, {"member": "Bi", "note": "Its own record lists doubts.", "r²SCAN+rVV10": -0.14, "RPBE": -0.14, "PBEsol": -0.11}, {"member": "Co", "r²SCAN+rVV10": 0.28, "RPBE": 0.13}, {"member": "Cu", "r²SCAN+rVV10": 0.27, "RPBE": 0.16, "PBEsol": 0.26}, {"member": "Fe", "r²SCAN+rVV10": 0.29, "RPBE": 0.26}, {"member": "In", "note": "Its own record lists doubts.", "r²SCAN+rVV10": 0.22, "RPBE": 0.13, "PBEsol": 0.21}, {"member": "Ir", "r²SCAN+rVV10": 0.2, "RPBE": 0.12, "PBEsol": 0.23}, {"member": "Mg", "note": "Its own record lists doubts.", "r²SCAN+rVV10": 0.09, "RPBE": 0.09, "PBEsol": 0.09}, {"member": "Mn", "r²SCAN+rVV10": 0.23, "RPBE": 0.24, "PBEsol": 0.36}, {"member": "Mo", "r²SCAN+rVV10": 0.41, "RPBE": 0.34, "PBEsol": 0.46}, {"member": "Nb", "note": "Its own record lists doubts.", "r²SCAN+rVV10": 0.54, "RPBE": 0.51, "PBEsol": 0.61}, {"member": "Ni", "r²SCAN+rVV10": 0.25, "RPBE": 0.18}, {"member": "Pd", "note": "Its own record lists doubts.", "r²SCAN+rVV10": 0.12, "RPBE": 0.05, "PBEsol": 0.14}, {"member": "Pt", "note": "Its own record lists doubts.", "r²SCAN+rVV10": 0.15, "RPBE": 0.05, "PBEsol": 0.18}, {"member": "Re", "r²SCAN+rVV10": 0.35, "RPBE": 0.25, "PBEsol": 0.39}, {"member": "Rh", "r²SCAN+rVV10": 0.14, "RPBE": 0.08, "PBEsol": 0.17}, {"member": "Ru", "r²SCAN+rVV10": 0.09, "RPBE": 0.05, "PBEsol": 0.12}, {"member": "Sb", "note": "Its own record lists doubts.", "r²SCAN+rVV10": -0.23, "RPBE": -0.23, "PBEsol": -0.19}, {"member": "Sn", "note": "Its own record lists doubts.", "r²SCAN+rVV10": 0.13, "RPBE": 0.09, "PBEsol": 0.14}, {"member": "Ta", "r²SCAN+rVV10": 0.65, "RPBE": 0.58, "PBEsol": 0.69}, {"member": "Ti", "r²SCAN+rVV10": 0.27, "RPBE": 0.34, "PBEsol": 0.43}, {"member": "W", "r²SCAN+rVV10": 0.59, "RPBE": 0.5, "PBEsol": 0.62}, {"member": "Zn", "r²SCAN+rVV10": 0.2, "RPBE": 0.1, "PBEsol": 0.19}], "agreement": {"margin": 0.04, "RPBE against r²SCAN+rVV10": {"on_each_member's_sign": {"agree": 23, "disagree": 0, "too_close_to_tell": 2}, "on_each_pair's_order": {"agree": 229, "disagree": 4, "too_close_to_tell": 67}, "mean_difference": -0.0592, "mean_absolute_difference_as_percent_of_the_mean_size": 25.7, "mean_absolute_difference_in_changes_between_members_as_percent_of_their_mean_size": 25.9}, "PBEsol against r²SCAN+rVV10": {"on_each_member's_sign": {"agree": 22, "disagree": 0}, "on_each_pair's_order": {"agree": 189, "disagree": 2, "too_close_to_tell": 40}, "mean_difference": 0.0332, "mean_absolute_difference_as_percent_of_the_mean_size": 14.5, "mean_absolute_difference_in_changes_between_members_as_percent_of_their_mean_size": 18.2}}}, {"quantity": "energy per atom over the bulk metal, in eV", "methods_and_checks": ["Slab DFT in our DFT code, on the lowest flat and heaped clusters that a search with learned potentials and DFT found. Each semilocal method relaxed those, and any hybrid's or VASP's values are single points. A positive binding is a gain. One that breaks or much stretches a bond of the slab counts as reacted, and is used only where no other was found, or where most clusters react. A cluster is heaped if an atom sits on top of others, or stands over 1.2 Å above one and clearly further from the slab, so an upright one counts. Any other is called flat, and can be tilted, puckered or even three-dimensional. Either may be a saddle. This method missed our own marks against measurements. In r²SCAN+rVV10, dimers' binding on metals had a median error of 47% (0.09 eV; always guessing the measured median gives 34%), too strong in 6 of 14, with the right sign in 10 of 11 changes over 0.1 eV. Lone atoms' binding, nearly all on metals, had a median error of 26% (0.53 eV; always guessing the measured median gives 15%), too strong in 21 of 26, with the right sign in 48 of 62 changes over 0.1 eV. Whether the flat cluster of six is the lower gave the observed wetting in 50 of 59 pairs, and wrongly said 'wets' in 9 and 'does not wet' in 0, while guessing that metals alone are wetted gets 50. No nitride, silica or passivated face was among these. The search can miss a form's lowest cluster, and the slab, its mesh or a sheet's cell can be too small. A search of twice the effort from another seed, on 25 random pairs whose surface mostly stays intact, ended over 0.1 eV lower for 8 of 129 structures and as much higher for 1 (by at most 1.2 eV, or 11% of that one's binding against free atoms). It found 6 forms that the first hadn't, and missed 3. With a denser mesh (and a metal one layer thicker) or a wider sheet, the binding per atom of 12 clusters of four against free atoms moved by at most 0.09 eV (2%). Heaped less flat moved by at most 0.11 eV (10% of its mean size), but for one case whose new search missed the lowest heap, by 2.0 eV."], "members": [{"member": "Ag", "r²SCAN+rVV10": -0.05, "RPBE": -0.28, "PBEsol": -0.11}, {"member": "Al", "r²SCAN+rVV10": -0.79, "RPBE": -0.66, "PBEsol": -0.72}, {"member": "Au", "note": "Its own record lists doubts.", "r²SCAN+rVV10": -0.4, "RPBE": -0.66, "PBEsol": -0.44}, {"member": "Co", "r²SCAN+rVV10": 0.38, "RPBE": 0.27}, {"member": "Cu", "r²SCAN+rVV10": 0.11, "RPBE": -0.07, "PBEsol": 0.07}, {"member": "Fe", "r²SCAN+rVV10": 0.37, "RPBE": 0.24}, {"member": "Ir", "r²SCAN+rVV10": -0.04, "RPBE": -0.28, "PBEsol": 0.01}, {"member": "Mg", "note": "Its own record lists doubts.", "r²SCAN+rVV10": -0.59, "RPBE": -0.45, "PBEsol": -0.58}, {"member": "Mo", "r²SCAN+rVV10": 0.73, "RPBE": 0.6, "PBEsol": 0.73}, {"member": "Nb", "note": "Its own record lists doubts.", "r²SCAN+rVV10": 0.21, "RPBE": 0.18, "PBEsol": 0.25}, {"member": "Ni", "r²SCAN+rVV10": 0.12, "RPBE": -0.14}, {"member": "Pd", "note": "Its own record lists doubts.", "r²SCAN+rVV10": -0.49, "RPBE": -0.72, "PBEsol": -0.51}, {"member": "Pt", "note": "Its own record lists doubts.", "r²SCAN+rVV10": -0.71, "RPBE": -0.92, "PBEsol": -0.66}, {"member": "Re", "r²SCAN+rVV10": 1.11, "RPBE": 0.92, "PBEsol": 1.1}, {"member": "Rh", "r²SCAN+rVV10": -0.35, "RPBE": -0.54, "PBEsol": -0.28}, {"member": "Ru", "r²SCAN+rVV10": 0.37, "RPBE": 0.16, "PBEsol": 0.44}, {"member": "Ta", "r²SCAN+rVV10": 0.58, "RPBE": 0.48, "PBEsol": 0.54}, {"member": "Ti", "r²SCAN+rVV10": -0.24, "RPBE": -0.21, "PBEsol": -0.25}, {"member": "W", "r²SCAN+rVV10": 1.26, "RPBE": 1.07, "PBEsol": 1.19}, {"member": "Zn", "r²SCAN+rVV10": -0.43, "RPBE": -0.5, "PBEsol": -0.43}], "agreement": {"margin": 0.04, "RPBE against r²SCAN+rVV10": {"on_each_member's_sign": {"agree": 17, "disagree": 2, "too_close_to_tell": 1}, "on_each_pair's_order": {"agree": 173, "disagree": 8, "too_close_to_tell": 9}, "mean_difference": -0.133, "mean_absolute_difference_as_percent_of_the_mean_size": 34.9, "mean_absolute_difference_in_changes_between_members_as_percent_of_their_mean_size": 19.5}, "PBEsol against r²SCAN+rVV10": {"on_each_member's_sign": {"agree": 16, "disagree": 0, "too_close_to_tell": 1}, "on_each_pair's_order": {"agree": 133, "disagree": 0, "too_close_to_tell": 3}, "mean_difference": 0.00412, "mean_absolute_difference_as_percent_of_the_mean_size": 7.7, "mean_absolute_difference_in_changes_between_members_as_percent_of_their_mean_size": 7.7}}}]}